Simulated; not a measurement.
{"formula": "NaOsF8", "space_group": "P4/nmm", "property": "altermagnetism and spin splitting", "method": {"name": "r²SCAN", "program": "dft", "known_error": "Its classing of a given order agreed with a second analysis for all 137 antiferromagnets in our tests, so it is as sure as the calculated order and structure."}, "notes": ["In the calculated order, spins are opposed in all of the Os–Os pairs at 4.80 Å and in none at 5.12 Å. The real crystal's pattern can be another.", "The values leave out spin–orbit coupling.", "The remaining notes are on the crystal's structure and ground state.", "The magnetic orders were compared without spin–orbit coupling, which is strong on Os, and can change which is lowest.", "r²SCAN can choose the wrong magnetic order, or give one to a crystal that really has none."], "caution": "The crystal's structure or ground state is in some doubt; see the notes after the results.", "structure": {"origin_choice": 2, "cell": {"a": 7.114, "c": 4.799}, "sites": [["Na", "2a", 0.75, 0.25, 0], ["Os", "2c", 0.25, 0.25, 0.3994], ["F", "8i", 0.25, 0.0231, 0.6057], ["F", "8j", 0.0911, 0.0911, 0.1828]], "relaxed_in": "r²SCAN", "starting_structure": "a guess, made by putting other elements into another crystal's structure, and relaxing or resizing it with learned potentials"}, "values": {"is_altermagnet": false, "largest_spin_moment_within_a_sphere_μB": 0.47}, "ground_state": {"method": "r²SCAN", "program": "dft", "energy_above_hull_meV_per_atom": 0, "magnetic_order": "antiferromagnetic"}, "notes_on_the_results": {"notes": ["It isn't an altermagnet, since a translation takes one spin's atoms to the other's, which makes the two spins' bands the same at every k-point. None of the orders that were searched is one.", "The remaining notes are on the crystal's structure and ground state.", "Without a U, the gap in r²SCAN of a compound with moments on an open d shell can be several times too narrow."]}}